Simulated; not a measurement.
{"title": "Electromigration barriers: the Mo interstitial in Mo5Si3", "crystal": {"formula": "Mo5Si3", "structure": "W5Si3 type", "space group": "I4/mcm (140)", "r²SCAN conventional cell's edges in Å, and its angles": [9.641, 9.641, 4.894, 90.0, 90.0, 90.0]}, "method": "Plane-wave PAW DFT in our DFT code, in a periodic cell of 128 sites, at the perfect crystal's lattice at 0 K, with no spin–orbit coupling or zero-point energy. The learned potential PET-MAD proposed the starting structures, and gives none of the values. Structures and vibrations are r²SCAN's, without spin, with 0.25 eV of Gaussian smearing and k-points about 0.23 Å⁻¹ apart. Energies are single points on an interpolated mesh that is three times as fine, extrapolated from 0.15 eV of smearing to none, each with a search for lower electronic and magnetic states at 0.33 Å⁻¹. PBEsol and RPBE take those structures, scaled to their own volumes of the crystal. The smooth cutoff's middle is 450 eV in r²SCAN and 360 eV in the others. Each energy is corrected to zero pressure, by r²SCAN's stress and bulk modulus. The vibrations of the saddle of hop 3 were run separately, in 25 minutes on an H100, and aren't among its listed runs.", "lab_check": "This method missed its lab check. The main method differed from the measured values of 12 energies of vacancies' formation and migration by 12% on average; 5 elements' activation energies of self-diffusion by 3% on average; 5 elements' diffusion coefficients at high temperatures by a factor of 6.9 on average (all too low); 7 tracers' activation energies in compounds by 27% on average (5 too high); and 4 tracers' diffusion coefficients in compounds by a factor of 110 on average (all too low). Those are in Al, Co, Cu, Mo, MoSi2, Ni2Si, Ni3Al, NiAl, TiAl and W, and we found no firm value for Ru, Rh or Ir. Only the compounds' tracers were outside our limits. Compounds were taken as exactly stoichiometric, though a slight excess of one element can move their energies by more than these misses.", "our_tests": "In r²SCAN, in five or six crystals of high symmetry, cells of over twice the size moved 24 single defects' formation energies by 2% on average (0.13 eV at most), and 10 vacancies' barriers by 2% (0.08 eV). One of those cells' 9 searches for an interstitial missed its lowest form, by 0.2 eV. Denser k-points moved such energies by under 1% on average, and prefactors by up to threefold. A second search, on another potential, repeated 20 of 20 defects' barriers, and VASP's single points differed on 13 by under 1% on average (0.04 eV at most). A search can still miss a lower form or route. ", "about": "As this defect travels it carries 1 Mo atom with it. A migration barrier is the highest saddle of the lowest route found on which the defect advances without end, over the lowest form that has the same atoms, which needn't lie on that route. How much it carries depends on its number too, so the activation energy adds its formation energy, with atoms taken from or given to the bulk. That is an effective energy at 300 °C, with the chemical potentials that the bulk's single defects set at the exact composition. Rates are from classical harmonic transition-state theory, with the forms in equilibrium with each other, and are poor for barriers under about 0.15 eV. All methods use r²SCAN's vibrations of all the free atoms, in which any mode under 1.0 THz counts as that, but for a saddle's unstable one. Diffusion is that of a walk on the listed hops. A hop with no prefactor of its own takes that of r²SCAN's limiting one, and a form with no vibrations of its own takes the entropy of r²SCAN's lowest. The walk's count of parallel paths can be threefold off. The temperatures stand for a working chip, an accelerated test and the hottest step in making its wiring, at zero pressure. The current's force isn't calculated here. Lengths are in Å, volumes in Å³, charges in e and moments in μB. Bader charges are rough, and are left out where the program found their basins unstable. In r²SCAN the Mo interstitial rests at 0 K as Mo on Si's site and Si interstitial, which is 0.56 eV lower, and its barrier counts from there.", "search": {"about": "The potential tried the extra atom's hops, alone and in exchange with a neighbour. The defect could have at most two further misplaced atoms or empty sites, within about 5 Å. It sought no saddle over 7 eV. r²SCAN screened the likely hops by single points, and refined the lowest routes by climbing-image elastic bands.", "on the potential": {"forms": 13, "elastic bands": 913}, "in r²SCAN": {"single points": 25, "relaxations": 6, "elastic bands": 7}}, "effective formation energy of its lowest form, eV": {"r²SCAN": 5.6, "PBEsol": 5.59, "RPBE": 5.21, "spread": "0.39 eV, or 7% of their mean size"}, "binding energy of form 1 against its parts far apart (Mo on Si's site and Si interstitial), in eV, positive if bound": {"r²SCAN": 0.48, "PBEsol": 0.48, "RPBE": 0.49}, "supercell": [[9.6412, -9.6412, 0.0], [-9.6412, -9.6412, 0.0], [9.6412, 0.0, -9.7875]], "perfect crystal, in r²SCAN": {"Si": {"mean Bader charge": -0.55, "mean Bader volume": 13.82}, "Mo": {"mean Bader charge": 0.33, "mean Bader volume": 14.42}}, "forms, with energies over each method's lowest": [{"form": 1, "energy, eV": {"r²SCAN": 0.0, "PBEsol": 0.0, "RPBE": 0.0}, "in r²SCAN": {"parts": [{"part": "Mo on Si's site", "site's multiplicity and symmetry": "8, m.2m", "neighbours": {"Si": "1 at 2.48, 1 at 3.07", "Mo": "2 at 2.62, 1 at 2.66, 2 at 2.67, 3 at 2.75, 2 at 2.97"}}, {"part": "Si interstitial", "neighbours": {"Si": "1 at 2.10, 1 at 2.49", "Mo": "2 at 2.28, 1 at 2.49, 2 at 2.57, 2 at 2.75"}}], "dumbbell": "Si and Si share Si's site, 2.10 Å apart along about ⟨001⟩.", "the parts' distances from each other, from an antisite's lattice site": [4.04], "other atoms far off any site, with that distance": [["Si", 1.06]], "structure": {"elements, in order": "Si48Mo81", "positions": [[-1.5847, -6.4758, -4.8932], [6.4329, -8.0369, -7.3362], [7.8644, -12.6843, -8.3912], [4.726, -14.511, -3.6106], [4.8118, -14.4947, -6.1096], [1.6068, -6.4274, -2.4388], [3.218, -11.2389, -2.4463], [1.6549, -3.2358, -4.8934], [3.2181, -8.0387, -4.927], [0.0384, -9.5546, -1.2778], [0.0012, -9.6278, -3.7017], [6.4333, -1.6129, -4.9085], [8.0352, -6.43, -4.9216], [6.4417, -17.6219, -7.3357], [8.0262, -3.2056, -7.3433], [4.8071, -4.8217, -3.7016], [4.8136, -4.82, -6.1265], [6.4328, -11.2534, -0.0141], [-1.6081, -6.4358, 0.0236], [6.4184, -8.0384, -2.4464], [7.9841, -12.8047, -2.4493], [4.8126, -4.823, -8.5517], [4.7954, -14.4778, -1.1829], [1.6108, -16.0725, -2.4491], [3.2291, -1.6077, -2.4382], [1.6096, -12.8558, -4.9217], [12.8553, -8.0347, -4.897], [9.6574, -9.616, -1.1829], [9.6906, -9.5461, -3.6103], [11.2568, -6.4361, -7.3353], [12.8006, -11.2625, -7.3356], [1.6152, -3.2125, 0.0234], [3.2149, -8.0356, 0.0004], [9.6739, -9.6322, -6.1097], [9.6592, -9.6336, -8.5865], [-3.189, -11.2728, -0.089], [-1.6016, -16.0749, 0.0062], [-3.213, -8.0497, -2.4383], [-1.6172, -12.8447, -2.4977], [4.8131, -14.4801, -8.5865], [4.7341, -4.859, -1.2777], [1.599, -6.4196, -7.3484], [3.217, -11.2537, -7.3364], [1.613, -12.8603, 0.0062], [-6.4219, -8.0399, 0.0269], [-0.0005, -9.6344, -6.1265], [0.0025, -9.6334, -8.5517], [7.8902, -12.7099, -6.2962], [2.1652, -10.3713, -4.9127], [12.2896, -13.7297, -7.3358], [5.5388, -12.3526, -7.3443], [9.1327, -11.6848, -4.6392], [10.2583, -11.8302, -7.3543], [7.5314, -10.3579, -7.3445], [6.8651, -13.9536, -4.6398], [4.0556, -12.3366, -4.8839], [9.6397, -14.4605, -6.1052], [4.855, -9.6755, -6.1048], [-2.6698, -5.61, -2.325], [7.5163, -8.876, -4.8837], [0.7489, -7.4796, -4.8975], [4.0758, -6.9853, -2.4659], [5.5506, -6.9856, -4.9126], [2.6589, -5.5695, -4.8976], [2.1647, -8.8964, -2.4659], [-0.7537, -7.4655, -2.4504], [4.8117, -9.6322, -3.67], [-0.0004, -4.8201, -3.6346], [11.8182, -10.3959, -4.8805], [2.6615, -13.7223, -7.3448], [5.5526, -2.6541, -7.344], [-0.7415, -11.7998, -4.9219], [0.7504, -11.7982, -7.3402], [7.4748, -0.7322, -7.3441], [6.9791, -4.0791, -4.9219], [4.0901, -2.6511, -4.9056], [9.6393, -4.8186, -6.1282], [14.4632, -9.6429, -6.127], [2.1621, -10.3849, -0.0015], [2.6448, -4.0669, -2.4503], [5.4838, -12.3377, -2.3898], [-0.7453, -2.1557, 0.0304], [0.7893, -2.1506, -2.325], [7.5173, -10.3041, -2.3896], [-2.6649, -4.0753, 0.0304], [4.0553, -12.2938, 0.0385], [-0.0231, -4.7975, -1.2133], [4.8259, -9.6464, -1.2156], [6.975, -5.6131, -2.5538], [-2.1695, -8.911, -4.9057], [10.3941, -7.4722, -4.9011], [4.0794, -16.6402, -2.4228], [5.5752, -16.639, -4.8807], [2.6518, -15.2146, -4.9012], [2.1787, -18.5411, -2.4226], [8.8849, -7.4574, -2.4414], [-4.8177, -9.6442, -3.6737], [-0.0072, -14.4545, -3.6839], [6.9775, -5.5708, -7.3401], [7.4732, -8.8761, 0.0384], [0.7531, -7.4636, 0.0054], [13.7274, -6.9801, -7.3393], [5.5642, -6.9829, -0.0014], [2.6431, -5.5737, 0.0054], [11.8004, -8.9068, -7.3392], [8.9018, -7.4818, -7.3448], [14.4653, -9.6449, -8.5535], [9.6416, -4.8209, -8.5602], [-7.4673, -10.3785, 0.0249], [2.637, -13.7054, -2.4417], [-4.0892, -12.3091, -2.4875], [-0.6088, -11.6831, -0.2844], [0.7928, -11.7955, -2.554], [-2.1527, -10.3727, -2.4876], [-2.7786, -13.853, -0.2835], [-5.574, -12.3147, -0.0385], [-0.0015, -14.4602, -1.2492], [-4.8153, -9.6464, -1.2191], [7.0099, -15.0809, -7.3541], [-2.147, -8.8878, -0.0386], [0.7439, -17.113, 0.0102], [4.0731, -6.9868, -7.3432], [-4.0834, -6.9944, 0.0249], [2.6511, -15.2057, 0.0101], [2.1663, -8.8941, -7.3432], [8.9093, -17.1106, -7.3358], [4.858, -9.6783, -8.5612], [9.6204, -14.4413, -8.558], [6.5327, -11.3537, -4.7327]]}}}, {"form": 2, "energy, eV": {"r²SCAN": 0.56, "PBEsol": 0.6, "RPBE": 0.53}, "in r²SCAN": {"parts": [{"part": "Mo interstitial", "neighbours": {"Si": "2 at 2.27", "Mo": "4 at 2.47"}}], "other atoms far off any site, with that distance": [["Si", 0.75], ["Si", 0.75]]}}, {"form": 3, "energy, eV": {"r²SCAN": 0.88, "PBEsol": 0.84, "RPBE": 0.76}, "in r²SCAN": {"parts": [{"part": "Mo interstitial", "neighbours": {"Si": "2 at 2.31, 1 at 2.65", "Mo": "2 at 2.32, 2 at 2.65, 2 at 2.88"}}], "other atoms far off any site, with that distance": [["Mo", 0.62], ["Mo", 0.62]]}}, {"form": 4, "energy, eV": {"r²SCAN": 0.9, "PBEsol": 0.88, "RPBE": 0.83}, "in r²SCAN": {"parts": [{"part": "Mo interstitial", "neighbours": {"Si": "1 at 2.25", "Mo": "2 at 2.37, 1 at 2.42, 2 at 2.73"}}], "dumbbell": "Mo and Si share Si's site, 2.25 Å apart.", "other atoms far off any site, with that distance": [["Si", 0.99]]}}, {"form": 5, "energy, eV": {"r²SCAN": 1.42, "PBEsol": 1.38, "RPBE": 1.29}, "in r²SCAN": {"parts": [{"part": "Mo interstitial", "neighbours": {"Mo": "2 at 2.30, 1 at 2.42", "Si": "2 at 2.40, 1 at 2.68"}}], "other atoms far off any site, with that distance": [["Mo", 0.75], ["Mo", 0.74]]}}], "hops, with energies likewise": [{"hop": 1, "from form": 3, "to form": 2, "moves": ["Mo goes 0.69 Å along about ⟨110⟩"], "saddle, eV": {"r²SCAN": 0.92, "PBEsol": 0.89, "RPBE": 0.81}}, {"hop": 2, "from form": 4, "to form": 4, "moves": ["Mo goes 1.3 Å along about ⟨110⟩, from off the sites to Mo's site", "Mo goes 1.3 Å along about ⟨110⟩, from Mo's site to off the sites"], "saddle, eV": {"r²SCAN": 0.92, "PBEsol": 0.88, "RPBE": 0.81}}, {"hop": 3, "from form": 1, "to form": 4, "moves": ["Si goes 1.84 Å along about ⟨-221⟩", "Mo goes 1.17 Å, from Si's site to off the sites"], "saddle, eV": {"r²SCAN": 1.16, "PBEsol": 1.13, "RPBE": 1.09}, "r²SCAN Vineyard prefactor from form 1, THz": 3.7}, {"hop": 4, "from form": 2, "to form": 1, "moves": ["Si goes 2.15 Å along about ⟨1-11⟩, from Si's site to off the sites", "Mo goes 1.45 Å, from off the sites to Si's site"], "saddle, eV": {"r²SCAN": 1.29, "PBEsol": 1.24, "RPBE": 1.18}, "r²SCAN Vineyard prefactor from form 1, THz": 1.8}, {"hop": 5, "from form": 5, "to form": 2, "moves": ["Mo goes 1.56 Å along about ⟨12-2⟩, from Mo's site to off the sites", "Mo goes 1.17 Å, from off the sites to Mo's site"], "saddle, eV": {"r²SCAN": 1.48, "PBEsol": 1.43, "RPBE": 1.34}, "r²SCAN Vineyard prefactor from form 1, THz": 1.1, "note": "To within 0.15 Å, its saddle is also that of hop 6, and they share its rate in the diffusion."}, {"hop": 6, "from form": 5, "to form": 3, "moves": ["Mo goes 1.05 Å, from Mo's site to off the sites", "Mo goes 1.0 Å, from off the sites to Mo's site"], "saddle, eV": {"r²SCAN": 1.48, "PBEsol": 1.43, "RPBE": 1.34}, "r²SCAN Vineyard prefactor from form 1, THz": 1.1, "note": "To within 0.15 Å, its saddle is also that of hop 5, and they share its rate in the diffusion."}], "directions": {"in the basal plane": {"the hops in one period of r²SCAN's route, each in some orientation and sense": [4, 3, 2, 3, 4, 4, 3, 2, 3, 4], "limiting hop": {"r²SCAN": 4, "PBEsol": 4, "RPBE": 4}, "migration barrier, eV": {"r²SCAN": 1.29, "PBEsol": 1.24, "RPBE": 1.18, "spread": "0.10 eV, or 8% of their mean size"}, "each method's limiting saddle over the plain Mo interstitial, eV": {"r²SCAN": 0.72, "PBEsol": 0.64, "RPBE": 0.66}, "activation energy, with its formation, eV": {"r²SCAN": 6.88, "PBEsol": 6.83, "RPBE": 6.39, "spread": "0.50 eV, or 7% of their mean size"}, "r²SCAN migration volume": 2.5, "rates": {"r²SCAN unstable mode, i THz": 2.4, "r²SCAN Vineyard prefactor from form 1, in the fixed cell, THz": 1.8, "prefactor with thermal expansion, as used, THz": 5.0, "log10 of the passages over one such saddle each way, per second, over the number of defects in the lowest form": {"100 °C": {"r²SCAN": -4.7, "PBEsol": -4.1, "RPBE": -3.3, "spread": 1.4}, "300 °C": {"r²SCAN": 1.4, "PBEsol": 1.8, "RPBE": 2.3, "spread": 0.9}, "400 °C": {"r²SCAN": 3.1, "PBEsol": 3.4, "RPBE": 3.8, "spread": 0.7}}}, "log10 of the defect's own diffusion coefficient at 300 °C, in cm²/s": {"r²SCAN": -13.9, "PBEsol": -13.5, "RPBE": -13.0}, "limiting saddle, in r²SCAN": {"moving atoms": [{"element": "Si", "off the straight line": 0.17, "neighbours": {"Mo": "1 at 2.22, 1 at 2.29, 1 at 2.35, 1 at 2.49, 1 at 2.59, 1 at 2.61, 1 at 2.64", "Si": "1 at 2.55"}, "Bader charge": -0.09, "Bader volume": 11.5}, {"element": "Mo", "off the straight line": 0.63, "neighbours": {"Si": "1 at 2.22, 1 at 2.44", "Mo": "1 at 2.25, 1 at 2.47, 1 at 2.55, 2 at 2.71, 1 at 2.78"}, "Bader charge": -0.31, "Bader volume": 14.4}], "structure": {"elements, in order": "Si48Mo81", "positions": [[-1.5788, -6.5243, -4.9233], [6.4083, -7.9966, -7.36], [7.9208, -12.6039, -8.3215], [4.7208, -14.5006, -3.6138], [4.9377, -14.3958, -6.1219], [1.6202, -6.4407, -2.4384], [3.2492, -11.2449, -2.4759], [1.5897, -3.2245, -4.8909], [3.2123, -8.0216, -4.9284], [0.0359, -9.554, -1.2702], [0.015, -9.6296, -3.703], [6.4229, -1.6149, -4.912], [8.0448, -6.4033, -4.9169], [6.4214, -17.6617, -7.3303], [8.0214, -3.2012, -7.3295], [4.8038, -4.8141, -3.7055], [4.8, -4.8099, -6.1264], [6.4235, -11.2374, 0.0228], [-1.5997, -6.4408, 0.0863], [6.4299, -8.0384, -2.4457], [8.0519, -12.8404, -2.3053], [4.7953, -4.807, -8.5457], [4.7939, -14.4585, -1.1785], [1.6226, -16.0637, -2.4613], [3.213, -1.5954, -2.4805], [1.6788, -12.8322, -4.9342], [12.8464, -8.0227, -4.913], [9.6461, -9.6209, -1.1994], [9.6663, -9.5713, -3.6297], [11.2672, -6.4294, -7.3345], [12.7844, -11.2546, -7.3404], [1.5922, -3.2032, 0.0152], [3.2064, -8.0215, 0.0134], [9.6408, -9.6199, -6.099], [9.6287, -9.6467, -8.5712], [-3.1788, -11.2493, -0.1227], [-1.6078, -16.0695, -0.023], [-3.2136, -8.0817, -2.4547], [-1.6083, -12.8464, -2.5101], [4.8089, -14.4909, -8.6306], [4.7577, -4.85, -1.29], [1.5668, -6.3909, -7.3328], [3.1668, -11.214, -7.3061], [1.6158, -12.852, 0.0076], [-6.4438, -8.0189, -0.0024], [0.0094, -9.6383, -6.1277], [0.0024, -9.6325, -8.5597], [6.4616, -11.1485, -4.6789], [2.1797, -10.3618, -4.919], [12.2712, -13.7093, -7.337], [5.4094, -12.2529, -7.6865], [8.9968, -11.7032, -4.6942], [10.2226, -11.8273, -7.3006], [7.4756, -10.2764, -7.2684], [6.9774, -14.0441, -4.333], [4.1992, -12.3106, -4.9066], [9.5663, -14.4388, -6.1198], [4.8482, -9.6499, -6.1249], [-2.6613, -5.6934, -2.2005], [7.5005, -8.8285, -4.8732], [0.7472, -7.4756, -4.8981], [4.0769, -6.9811, -2.4675], [5.5483, -6.9654, -4.9099], [2.6514, -5.552, -4.9018], [2.1755, -8.9025, -2.463], [-0.7373, -7.4861, -2.4352], [4.8044, -9.5994, -3.6668], [-0.0008, -4.849, -3.6327], [11.7866, -10.3899, -4.8859], [2.6945, -13.7049, -7.355], [5.5383, -2.6439, -7.3328], [-0.7318, -11.8028, -4.9179], [0.7409, -11.7941, -7.3432], [7.4785, -0.7363, -7.3433], [6.9763, -4.0689, -4.9173], [4.0478, -2.6542, -4.9135], [9.6563, -4.8017, -6.1223], [14.4453, -9.6443, -6.1253], [2.1544, -10.376, -0.0003], [2.6487, -4.07, -2.4632], [5.5646, -12.3195, -2.3734], [-0.7516, -2.1439, 0.0391], [0.7854, -2.16, -2.3525], [7.505, -10.3595, -2.4053], [-2.6672, -4.0632, 0.0627], [4.0613, -12.2862, 0.0199], [0.0116, -4.8432, -1.1918], [4.8112, -9.6309, -1.214], [6.9748, -5.6002, -2.546], [-2.167, -8.9255, -4.9071], [10.4016, -7.4591, -4.9043], [4.0795, -16.6343, -2.4217], [5.5687, -16.617, -4.8635], [2.685, -15.1945, -4.9324], [2.1621, -18.534, -2.4394], [8.8978, -7.4591, -2.4553], [-4.831, -9.6342, -3.6909], [0.0242, -14.4415, -3.6898], [6.9718, -5.5529, -7.3273], [7.476, -8.8821, 0.0173], [0.7522, -7.4777, 0.0252], [13.7356, -6.9491, -7.3261], [5.5549, -6.9881, -0.0301], [2.6518, -5.559, 0.0041], [11.7863, -8.9029, -7.3401], [8.8924, -7.4691, -7.3371], [14.4448, -9.6354, -8.558], [9.6535, -4.8089, -8.5425], [-7.484, -10.3684, 0.0053], [2.6519, -13.6893, -2.4484], [-4.0871, -12.2986, -2.5052], [-0.5946, -11.6956, -0.3038], [0.8098, -11.7836, -2.5603], [-2.1445, -10.3806, -2.5022], [-2.7435, -13.8145, -0.2666], [-5.6189, -12.308, -0.1262], [0.0078, -14.4563, -1.2578], [-4.8331, -9.6372, -1.2357], [6.981, -15.2062, -7.4372], [-2.1567, -8.8867, -0.026], [0.7347, -17.1114, -0.0015], [4.0493, -6.9679, -7.3412], [-4.1035, -6.9769, 0.033], [2.6373, -15.1911, 0.0052], [2.1593, -8.8635, -7.3544], [8.8996, -17.1407, -7.353], [4.8162, -9.6426, -8.5914], [9.5994, -14.4258, -8.5652], [7.3818, -12.8367, -6.1845]]}}}, "along c": {"the hops in one period of r²SCAN's route, each in some orientation and sense": [5, 5, 5, 5], "limiting hop": {"r²SCAN": 5, "PBEsol": 5, "RPBE": 5}, "migration barrier, eV": {"r²SCAN": 1.48, "PBEsol": 1.43, "RPBE": 1.34, "spread": "0.14 eV, or 10% of their mean size"}, "form 1 isn't on this route, whose barrier from its own lowest form is, in eV": {"r²SCAN": 0.91, "PBEsol": 0.83, "RPBE": 0.81}, "activation energy, with its formation, eV": {"r²SCAN": 7.08, "PBEsol": 7.02, "RPBE": 6.54, "spread": "0.53 eV, or 8% of their mean size"}, "r²SCAN migration volume": 3.4, "rates": {"r²SCAN unstable mode, i THz": 1.4, "r²SCAN Vineyard prefactor from form 1, in the fixed cell, THz": 1.1, "prefactor with thermal expansion, as used, THz": 4.4, "log10 of the passages over one such saddle each way, per second, over the number of defects in the lowest form": {"100 °C": {"r²SCAN": -7.3, "PBEsol": -6.6, "RPBE": -5.4, "spread": 1.9}, "300 °C": {"r²SCAN": -0.3, "PBEsol": 0.1, "RPBE": 0.9, "spread": 1.2}, "400 °C": {"r²SCAN": 1.6, "PBEsol": 2.0, "RPBE": 2.6, "spread": 1.0}}}, "log10 of the defect's own diffusion coefficient at 300 °C, in cm²/s": {"r²SCAN": -15.3, "PBEsol": -14.8, "RPBE": -14.0}, "limiting saddle, in r²SCAN": {"moving atoms": [{"element": "Mo", "off the straight line": 0.17, "neighbours": {"Mo": "1 at 2.22, 1 at 2.49, 1 at 2.73, 1 at 2.76, 1 at 2.86", "Si": "1 at 2.34, 1 at 2.42, 1 at 2.43"}, "Bader charge": -0.08, "Bader volume": 14.2}, {"element": "Mo", "off the straight line": 0.1, "neighbours": {"Mo": "1 at 2.22, 1 at 2.36, 1 at 2.45", "Si": "1 at 2.38, 1 at 2.45, 1 at 2.62"}, "Bader charge": -0.11, "Bader volume": 14.5}], "structure": {"elements, in order": "Si48Mo81", "positions": [[6.442, -11.2474, -4.8799], [-1.5914, -6.4541, -4.754], [6.4372, -8.0268, -7.3297], [8.07, -12.7683, -7.0657], [4.799, -14.4583, -3.6326], [4.7193, -14.4376, -6.0565], [1.611, -6.443, -2.4429], [3.2101, -11.2464, -2.4423], [1.588, -3.221, -4.9168], [3.2055, -8.0311, -4.8818], [-0.0087, -9.6689, -1.2059], [-0.0284, -9.6537, -3.656], [6.4442, -1.6036, -4.9497], [8.0359, -6.431, -4.9135], [6.4265, -17.7487, -7.3665], [8.0426, -3.2113, -7.3593], [4.7752, -4.8508, -3.7346], [4.8237, -4.8312, -6.1453], [6.4273, -11.2681, -0.0014], [-1.5901, -6.4055, 0.0085], [6.4492, -8.0245, -2.4331], [8.0284, -12.8566, -2.4149], [4.8317, -4.8202, -8.5703], [4.8345, -14.4566, -1.2147], [1.6006, -16.0557, -2.3925], [3.1535, -1.5784, -2.3966], [1.6134, -12.8484, -4.8958], [12.8434, -8.0324, -4.9105], [9.6508, -9.6399, -1.2269], [9.6517, -9.6399, -3.6694], [11.2603, -6.429, -7.3516], [12.8599, -11.2481, -7.3662], [1.6193, -3.2023, 0.0019], [3.22, -8.0181, 0.0011], [9.6556, -9.6368, -6.105], [9.6514, -9.6484, -8.5501], [-3.1891, -11.0425, 0.192], [-1.5411, -16.2679, -0.2843], [-3.2041, -8.0525, -2.4321], [-1.5622, -12.8204, -2.7515], [4.8664, -14.4502, -8.5671], [4.7066, -4.8552, -1.2922], [1.6623, -6.49, -7.2525], [3.2262, -11.2632, -7.335], [1.6349, -12.8285, -0.0509], [-6.4156, -8.0178, -0.0031], [-0.0083, -9.6159, -6.1187], [0.006, -9.6312, -8.5588], [2.1463, -10.378, -4.8792], [12.338, -13.7239, -7.3297], [5.5842, -12.3298, -7.3062], [8.9199, -11.7877, -4.8365], [10.4216, -11.7967, -7.3146], [7.5016, -10.3356, -7.2952], [6.9532, -13.7011, -4.777], [4.0717, -12.2831, -4.8726], [9.6427, -14.5071, -6.1057], [4.8149, -9.6427, -6.0976], [-2.6623, -5.5756, -2.4051], [7.4852, -8.8908, -4.8785], [0.7325, -7.5043, -4.8759], [4.0768, -7.0068, -2.4519], [5.5662, -6.9911, -4.9174], [2.6586, -5.5695, -4.8935], [2.1411, -8.9101, -2.4474], [-0.743, -7.5012, -2.4165], [4.8296, -9.6377, -3.6625], [0.0036, -4.8164, -3.6534], [11.7945, -10.3797, -4.8993], [2.6603, -13.7117, -7.3526], [5.5731, -2.6622, -7.3679], [-0.7229, -11.7823, -4.941], [0.752, -11.7865, -7.3503], [7.4992, -0.7558, -7.3413], [6.9668, -4.0814, -4.9865], [4.0252, -2.6629, -4.992], [9.6576, -4.8206, -6.1289], [14.4506, -9.6455, -6.1166], [2.1609, -10.3739, 0.0058], [2.6274, -4.0662, -2.4847], [5.5594, -12.2963, -2.4254], [-0.7341, -2.1602, 0.0046], [0.7325, -2.1556, -2.434], [7.4845, -10.3895, -2.4489], [-2.6514, -4.0774, 0.0065], [4.0823, -12.3059, -0.0049], [0.0183, -4.8185, -1.2156], [4.8232, -9.6352, -1.2227], [6.9187, -5.557, -2.5929], [-2.1784, -8.8999, -4.8796], [10.3956, -7.4825, -4.9122], [4.0698, -16.6252, -2.4189], [5.5226, -16.6268, -4.8122], [2.6394, -15.2099, -4.8726], [2.1576, -18.5236, -2.4576], [8.9291, -7.5027, -2.5038], [-4.8414, -9.6505, -3.6722], [0.0257, -14.4909, -3.6839], [6.9951, -5.5707, -7.3565], [7.4905, -8.9778, -0.0092], [0.7499, -7.4924, 0.0056], [13.7121, -6.9748, -7.3286], [5.594, -6.9642, 0.0271], [2.6666, -5.5592, 0.0133], [11.7998, -8.9052, -7.3446], [8.9128, -7.4814, -7.341], [14.4582, -9.6436, -8.5782], [9.6531, -4.8149, -8.5633], [-7.4898, -10.3592, 0.0033], [2.6684, -13.7192, -2.4432], [-4.2736, -12.2667, -2.7375], [-0.7124, -11.8135, 0.0592], [0.7573, -11.7955, -2.4502], [-2.1712, -10.4125, -2.3818], [-2.9659, -13.1483, -0.8125], [-5.5671, -12.2851, -0.0002], [-0.0542, -14.4129, -1.2208], [-4.8258, -9.632, -1.2182], [6.8032, -15.3773, -6.892], [-2.1234, -8.8246, 0.0237], [0.7915, -17.1347, 0.0137], [4.104, -6.9771, -7.3361], [-4.0677, -6.9674, 0.0096], [2.7077, -15.1955, -0.0243], [2.1641, -8.9258, -7.3259], [8.8952, -17.1122, -7.3554], [4.783, -9.6027, -8.5347], [9.8866, -14.5062, -8.543], [-2.1732, 4.9801, 0.9041]]}}}}, "for reference, copper's vacancy, calculated alike": {"migration barrier, eV": {"r²SCAN": 0.81, "PBEsol": 0.82, "RPBE": 0.69}, "activation energy, with its formation, eV": {"r²SCAN": 1.96, "PBEsol": 2.07, "RPBE": 1.68}}, "doubts": ["Some of these results are doubtful; see the notes after them."], "notes_on_the_results": {"doubts": ["The potential's search left paths untried or unsettled that might be lower."]}, "run_times": ["r²SCAN relaxation of the crystal, and its stresses in each functional, in our DFT code (16 atoms): 428 s on 16 vCPUs (AMD EPYC).", "r²SCAN relaxation in our DFT code (128 atoms): 12 s on one H200.", "r²SCAN single point, with a search for lower electronic states, in our DFT code (128 atoms): 22 s on one H200.", "PBEsol single point, with a search for lower electronic states, in our DFT code (128 atoms): 13 s on one H200.", "RPBE single point, with a search for lower electronic states, in our DFT code (128 atoms): 14 s on one H200.", "r²SCAN vibrations in our DFT code, 2 runs (128 atoms): 22 to 25 s each on one H200.", "search for forms and paths on a learned potential (129 atoms): 8,699 s on 16 vCPUs (Intel Xeon).", "r²SCAN single points on proposed structures in our DFT code, 5 runs (129 atoms): 114 to 507 s each on 16 vCPUs (Intel Xeon, Intel Xeon 6975P-C, Intel Xeon Platinum 8488C).", "r²SCAN relaxation in our DFT code, 7 runs (129 atoms): 9 to 15 s each on one H100.", "r²SCAN climbing-image elastic band in our DFT code (129 atoms): 3,522 s on 16 vCPUs (Intel Xeon Platinum 8488C).", "r²SCAN climbing-image elastic band in our DFT code, 7 runs (129 atoms): 29 to 43 s each on one H100.", "r²SCAN single point, with a search for lower electronic states, in our DFT code, 11 runs (129 atoms): 25 to 35 s each on one H100.", "PBEsol single point, with a search for lower electronic states, in our DFT code, 11 runs (129 atoms): 17 to 31 s each on one H100.", "RPBE single point, with a search for lower electronic states, in our DFT code, 11 runs (129 atoms): 16 to 27 s each on one H100.", "r²SCAN vibrations, for some of the atoms, in our DFT code, 18 runs (129 atoms): 3,458 to 15,712 s each on 16 vCPUs (AMD EPYC, AMD EPYC 9755, AMD EPYC 9R45, Intel Xeon, Intel Xeon 6975P-C, Intel Xeon Platinum 8488C).", "r²SCAN vibrations, for some of the atoms, in our DFT code, 15 runs (129 atoms): 149 to 214 s each on one H100.", "search for forms and paths on a learned potential (129 atoms): 9,054 s on 32 vCPUs (AMD EPYC).", "r²SCAN single points on proposed structures in our DFT code (129 atoms): 15 s on one H100."]}